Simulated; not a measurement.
{"formula": "Ti2(PO4)2(SeO4)", "space_group": "Cc", "property": "Bader charges", "method": {"name": "r²SCAN, with Bader's analysis of the density", "program": "our DFT code", "known_error": "In our tests on over 100 crystals, our DFT code's and VASP's mean charges of an element differed by 0.01 e in the median, and by about 0.3 e at most, in perchlorates, where our DFT code's match a calculation with all the electrons."}, "notes": ["Sites are numbered by element in the order of the structure's list, and are given only where an element's atoms differ by 0.05 e or more.", "A Bader charge is not an oxidation state: in a salt it's usually smaller, and in an alloy it also counts how the atoms share the space.", "Our own script averages the atoms' charges, and gives any maximum of the density on a bond between two like atoms of a non-metal or metalloid to those atoms.", "The remaining notes are on the crystal's structure and ground state.", "In a wide-gap oxide of Ti, V, Nb, Ta, Mo or W, the gap in r²SCAN is typically 0 to 15% below the measured edge of absorption, by our tests."], "values": {"mean_charges_e": {"Ti": 2.47, "P": 3.91, "Se": 3.12, "O": -1.32}, "charges_of_unlike_sites_e": {"O1": -1.41, "O2": -1.39, "O3": -1.14, "O4": -1.47, "O5": -1.45, "O6": -1.47, "O7": -1.41, "O8": -1.43, "O9": -1.42, "O10": -1.08, "O11": -1.11, "O12": -1.1}, "mean_basin_volumes_Å3": {"Ti": 6.8, "P": 2.8, "Se": 8.0, "O": 16.0}}, "structure": {"cell": {"a": 14.808, "b": 8.633, "c": 8.859, "beta": 123.96}, "sites": [["Ti", "4a", 0, 0.2298, 0], ["Ti", "4a", 0.2181, 0.2551, 0.6437], ["P", "4a", 0.1133, 0.0237, 0.8265], ["P", "4a", 0.2492, 0.396, 0.3278], ["Se", "4a", 0.4589, 0.0944, 0.8023], ["O", "4a", 0.0258, 0.0764, 0.167], ["O", "4a", 0.05, 0.1217, 0.8828], ["O", "4a", 0.0668, 0.3181, 0.4673], ["O", "4a", 0.1441, 0.3203, 0.1735], ["O", "4a", 0.1674, 0.1298, 0.7629], ["O", "4a", 0.1955, 0.0779, 0.484], ["O", "4a", 0.2425, 0.4279, 0.7924], ["O", "4a", 0.2624, 0.3711, 0.5114], ["O", "4a", 0.3496, 0.3319, 0.3394], ["O", "4a", 0.3629, 0.1695, 0.8191], ["O", "4a", 0.4382, 0.123, 0.6037], ["O", "4a", 0.4653, 0.0925, 0.3263]], "relaxed_in": "r²SCAN", "starting_structure": "a guess, made by putting other elements into another crystal's structure, and relaxing or resizing it with learned potentials"}, "ground_state": {"method": "r²SCAN", "program": "our DFT code", "energy_above_hull_meV_per_atom": 0, "magnetic_order": "none"}, "notes_on_the_results": {"notes": ["The basins leave out 7% of the cell, where the density is under 0.001 electrons per bohr³."]}, "run_times": {"this_property": ["Our DFT code, r²SCAN single point with Bader charges (34 atoms, 96 k-points): 43 s on 16 vCPUs (AMD EPYC)."]}}